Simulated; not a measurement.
{"film": "amorphous Ga–Zn oxide (Ga:Zn = 1:1)", "defect": "an added N₂ molecule", "series": "N₂ molecules in amorphous Ga–Zn oxide (Ga:Zn = 1:1), from site to site", "method": "Plane-wave PAW DFT in our DFT code, at the one k-point (¼, ¼, ¼) and at the film's own fixed lattice. r²SCAN found the structures, with the middle of a smooth cutoff at 330 eV in the searches and then at 540 eV. HSE06, DD-PBE0 and HISS are single points at those structures, at 510 eV. DD-PBE0 has 1/ε∞ = 0.306 of exact exchange, by the film's calculated ε∞, and HISS is a double range-separated hybrid. An even number of electrons was relaxed without spin, and then tested for a lower magnetic state in r²SCAN, but not in the hybrids. \"HSE06, relaxed\" is no single point, but has each structure converged again in HSE06. At each charge DFT relaxed starting structures about the site. Where a first round of those gave a form of the wanted sort, with an even number of electrons, a learned potential proposed more. The lowest form of that sort was taken, which needn't be the lowest in the cell. Where hops were searched, it then settled, step by step, into any lower minimum that it reaches with its charge kept, either over less than 0.2 eV or, if that minimum is no hop away, by a way no higher than its lowest hop. The film wasn't annealed about it. Only whole, neutral N₂ was searched. The first starts lay within about 3.5 Å of the chosen O, and were followed wherever they relaxed to. No dispersion correction was added, which would lower a molecule's energy in the film. Its turning and rattling are treated as harmonic vibrations, which is crude in a wide void. A hop moves the defect by over 1.5 Å, or changes which anions are bonded to each other. It keeps its charge all the way, and in r²SCAN has a barrier back of at least 0.15 eV. Ways on which the charge leaves for a band weren't aimed at, and don't count. A hop may only cross the void that it's in, and leaving that can take several times as much, so the lowest doesn't show how mobile it is. It starts beside its cell's widest void, so the barriers to leaving that are probably higher than those between narrower places. A hop's barrier is r²SCAN's highest saddle over the start, with no zero-point energy or correction for images. Where it has several, those within 0.1 eV of that one were tested too, and some lower ones, as where its prefactor is large. Its rate adds the waiting time over any of them that lengthens the wait by a quarter or more in some method. An untested one may still be the slowest. A rate is along that one way, and counts no time in any minimum but the start. A hop's end may fall further. A single hop may be undone, so these aren't the activation energies of diffusion. Climbing-image nudged elastic bands (NEBs) ran towards the likeliest neighbouring minima. A saddle was sought at each hump, and any that converged was relaxed down both sides, until saddles, or NEBs with no hump, joined the two ends, or a few rounds had run. The lowest hops found are given, with each sort of end in turn. Rates are from harmonic transition-state theory with quantum modes and no thermal expansion, times Skodje and Truhlar's tunnelling factor for a parabolic barrier. A prefactor is one saddle's rate divided by exp(−barrier/kT), so it includes the zero-point energy, which the barrier leaves out. Every method's rate has r²SCAN's prefactor, in which any other mode within 15 cm⁻¹ of zero counts as 15. The modes are the whole cell's, at the lower cutoff. Structures and charges are r²SCAN's. A way that was still unjoined after a few rounds of NEBs was dropped, unless those put it under every joined hop, in which case more were run. In, Ga and Zn count as bonded to O, F or N within 2.65, 2.35 and 2.5 Å, and to Cl within 0.35 more. Two anions are bonded within 2.1 Å, or 2.3 with Cl. A metal's count of O leaves out an added O₂. Its bond to O is broken or made if it passes that length by 0.15 Å on both sides.", "film's_making": "The film is modelled by 8 cubic, periodic and stoichiometric cells of 162 atoms, with no surface and no hydrogen of their own. A learned potential cooled each from a melt, at 10 K/ps from 1,900 to 700 K, at no pressure. r²SCAN relaxed the cells to zero pressure, though a cube keeps a shear stress of about 1 GPa, and aged them: it put a vacancy (neutral, and +2) or a proton at each O, or a hydride beside each metal atom, relaxed, undid that and relaxed again, and kept any form that was over 0.04 eV lower with no O–O or metal–metal bond. A wider search can still find lower ones. A sputtered or ALD film isn't made so, and its structure may differ.", "known_errors": "At 14 sites of seven such defects in two compositions, r²SCAN's search was repeated with about twice the starts and paths. Two, of F and Cl in an O's place, found lower starts and hadn't ended. Of the others' 14 lowest barriers, eight stayed within 0.05 eV, and six fell, by 3 to 23%, so a lower hop is often missed. Converged again in cells four times as large, in r²SCAN at the lower cutoff, 13 barriers moved by 0.06 eV (root mean square; 4% of their mean), and one of them by about 20%. Another, which moves 26 atoms, didn't converge there. At the same structures, 94 r²SCAN barriers, none of them O₂'s, differed in VASP by 0.05 eV (root mean square; 4% of their mean), and the oxide ion's by 9%. Against the RPA at the same structures, 131 barriers of F, Cl, N₂ and the oxide ion differed by 8% in r²SCAN, 4% in HSE06, 5% in DD-PBE0 and 14% in HISS (root mean squares, over their mean of 1.3 eV). These defects' prefactors weren't tested, and nor was the harmonic approximation.", "lab_check": "We know of no measured barrier or rate that is surely this defect's, so these values are unchecked.", "cell": {"atoms": "Ga36 Zn36 O90", "side_Å": 12.69, "film's_density_g/cm³": 5.17}, "site": "cell 7, site 116, an O that was chosen beside its cell's widest void", "charges": [{"charge": "0", "start": {"it_is": "an N₂ molecule", "bonds": ["N–N at 1.094 Å"], "its_anions": [{"atom": "N", "its_metals_(and_how_many_O_each_has)": "none", "Bader_charge_e": 0.02}, {"atom": "N", "its_metals_(and_how_many_O_each_has)": "Zn at 2.21 Å (4 O)", "Bader_charge_e": -0.1}]}, "search": "12 relaxations at neighbouring places, 23 NEBs and 15 saddles, some of which may be the same", "hops": [{"hop": "N₂ moves to another place", "its_move_Å": 3.71, "saddles_on_the_way": 2, "film's_change": {"furthest_move": "N by 4.01 Å", "move_over_0.5_Å": "2 N, 3 Zn, 6 O and 1 Ga", "bonds_broken": "2 Ga–O and 7 Zn–O", "bonds_made": "2 Ga–O and 6 Zn–O"}, "saddle": {"its_unstable_mode_moves_most": "Zn", "bonds": ["N–N at 1.094 Å"], "its_anions": [{"atom": "N", "its_metals_(and_how_many_O_each_has)": "none", "Bader_charge_e": -0.06}, {"atom": "N", "its_metals_(and_how_many_O_each_has)": "none", "Bader_charge_e": -0.01}], "moving_O's_metals": "Zn at 1.85 Å (3 O), Ga at 1.90 Å (5 O), Zn at 1.95 Å (4 O)", "atoms_within_3.5_Å_of_the_moving_O_xyz": "O 0.00 0.00 0.00; Zn 0.47 -1.75 -0.39; Ga -0.31 0.74 1.72; Zn 1.46 1.21 -0.43; O 1.74 1.29 1.45; O -2.03 1.35 1.23; N -2.03 -1.94 -0.46; N -2.72 -1.42 0.22; Zn -2.62 1.54 -0.51; O -0.79 -0.62 2.95; O 0.53 -2.15 -2.28; Zn 2.60 -0.39 1.83; O 1.05 2.34 -1.92; O 0.87 -3.19 0.71; O 2.70 0.14 -2.21", "imaginary_wavenumber_cm⁻¹": 42}, "end": {"it_is": "an N₂ molecule", "bonds": ["N–N at 1.096 Å"], "its_anions": [{"atom": "N", "its_metals_(and_how_many_O_each_has)": "Zn at 2.39 Å (3 O)", "Bader_charge_e": -0.1}, {"atom": "N", "its_metals_(and_how_many_O_each_has)": "none", "Bader_charge_e": 0.03}]}, "end_over_the_start_eV": {"r²SCAN": 0.96, "HSE06": 1.01, "DD-PBE0": 0.97, "HISS": 0.89, "HSE06, relaxed": 1.01}, "barrier_eV": {"r²SCAN": 1.65, "HSE06": 1.72, "DD-PBE0": 1.8, "HISS": 1.94, "HSE06, relaxed": 1.72}, "barrier's_range_across_methods": {"eV": 0.29, "percent_of_their_mean": 16}, "zero-point_change_eV": -0.05, "rates": {"100 °C": {"prefactor_THz": 23.0, "log10_of_the_rate_per_second": {"r²SCAN": -8.9, "HSE06": -9.9, "DD-PBE0": -10.9, "HISS": -12.8, "HSE06, relaxed": -9.9}, "range_in_decades": 3.9}, "250 °C": {"prefactor_THz": 18.0, "log10_of_the_rate_per_second": {"r²SCAN": -2.6, "HSE06": -3.3, "DD-PBE0": -4.1, "HISS": -5.4, "HSE06, relaxed": -3.3}, "range_in_decades": 2.8}, "400 °C": {"prefactor_THz": 17.0, "log10_of_the_rate_per_second": {"r²SCAN": 0.9, "HSE06": 0.3, "DD-PBE0": -0.2, "HISS": -1.3, "HSE06, relaxed": 0.3}, "range_in_decades": 2.2}}}], "barriers_of_the_other_hops_that_were_found,_in_r²SCAN_at_the_lower_cutoff_eV": [3.38]}], "note_on_the_runs": "A run of rough relaxations has up to four, with the time of all and the steps of the longest.", "run_times": ["rough r²SCAN relaxations of a search, in our DFT code, 3 runs (164 atoms): 401 to 649 s each on 4 vCPUs (AMD EPYC, AMD EPYC 9755).", "rough r²SCAN bands, with their saddles and descents, in our DFT code, 23 runs (164 atoms): 270 to 8,456 s each on 4 vCPUs (AMD EPYC, AMD EPYC 9755, Intel Xeon).", "r²SCAN saddle search and single point, in our DFT code (164 atoms): 454 s on 8 vCPUs (AMD EPYC 9755).", "single points in HSE06, DD-PBE0, HISS, with the search for lower states, in our DFT code, 2 runs (164 atoms): 37 to 48 s each on one H100.", "HSE06 saddle search and single point, in our DFT code (164 atoms): 35 s on one H100.", "r²SCAN relaxation and single point, in our DFT code (164 atoms): 367 s on 8 vCPUs (Intel Xeon 6975P-C).", "HSE06 relaxation and single point, in our DFT code (164 atoms): 23 s on one H100.", "the whole cell's rough r²SCAN force constants, by finite differences, in our DFT code, 2 runs (164 atoms): 251 to 278 s each on one H100."]}